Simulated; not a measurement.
{"formula": "Sr6Si2NBr", "space_group": "Fm-3m", "property": "effective masses", "method": {"name": "r²SCAN+rVV10 without spin–orbit coupling or phonons, as the bare bands' conductivity masses, averaged over each edge's carriers at 300 K", "program": "The DFT code and BoltzTraP2 26.3.1", "known_error": "In our tests against HSE06 with spin–orbit coupling, r²SCAN's mean masses were 8% off for the electrons of 12 semiconductors and 13% off for the holes of nine, which were mostly too light."}, "notes": ["The distance to the next band is the least at one k-point, among the states within 0.1 eV of the edge."], "caution": "The crystal's structure or ground state is in some doubt; see the notes after the results.", "values": {"electron_mass_mₑ": 0.18, "electron_density_of_states_mass_mₑ": 0.36, "effective_density_of_conduction_states_at_300_K_per_cm3": 5.5e+18, "conduction_bottom_at": "Γ", "distance_to_the_next_conduction_band_eV": 0.0, "hole_mass_mₑ": 0.12, "hole_density_of_states_mass_mₑ": 0.33, "effective_density_of_valence_states_at_300_K_per_cm3": 4.7e+18, "valence_top_at": "Γ", "distance_to_the_next_valence_band_eV": 0.0}, "structure": {"cell": {"a": 10.761}, "sites": [["Sr", "24e", 0.2305, 0, 0], ["Si", "8c", 0.25, 0.25, 0.25], ["N", "4a", 0, 0, 0], ["Br", "4b", 0.5, 0.5, 0.5]], "relaxed_in": "r²SCAN+rVV10", "starting_structure": "a guess, made by putting other elements into a known structure and scaling its cell"}, "ground_state": {"method": "r²SCAN+rVV10", "program": "dft", "energy_above_hull_meV_per_atom": 224, "magnetic_order": "none"}, "notes_on_the_results": {"notes": ["Two bands meet at the conduction bottom, to within 5 meV.", "Three bands meet at the valence top, to within 5 meV.", "The remaining notes are on the crystal's structure and ground state.", "In r²SCAN+rVV10, a gap as narrow as this crystal's is often half the real one, or less."]}, "run_times": {"this_property": ["r²SCAN+rVV10 single point with band energies, 3 runs (10 atoms, 4×4×4 k-mesh): from 11 s (bands at 16 k-points) to 24 s (bands at 39 k-points) on 4 vCPUs (Intel Xeon), summing to 49 s.", "r²SCAN+rVV10 single point with band energies, 3 runs (10 atoms, 4×4×4 k-mesh): from 12 s to 16 s (both of those: bands at 320 k-points) on 16 vCPUs (Intel Xeon), summing to 41 s.", "BoltzTraP2, band interpolation and Boltzmann transport (10 atoms, 8 bands, 148 irreducible k-points): 10 s on 4 vCPUs (AMD EPYC).", "Together these used 15 vCPU-minutes."]}}